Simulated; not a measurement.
{"series": "Wet etching by HO₂⁻, as an oxidant, with no further water molecules: Si–SiH₃, with H or OH on the centre", "what_changes": "the number of OH groups on the centre", "about": "These values are gathered from the members' own records, and the series may have further members that aren't given here. A pair of members is compared in the methods that have both. The methods disagree on it if two put it in opposite orders, each by more than any stated margin, and it's otherwise too close to tell if one is within that margin. Signs are counted likewise. A percentage is null where the mean size is within the margin. Agreement between methods doesn't show that they're right.", "quantities": [{"quantity": "the free-energy barrier at 25 °C, in kJ/mol, as the largest rise from the separate reactants, their complex or an intermediate", "methods_and_checks": ["Each cluster is a free molecule, whose name gives the bond that breaks after a dash, or as atoms 1 and 2 of its SMILES, and one step's rate isn't a film's etch rate. The functionals' values are def2-TZVPD single points by PySCF 2.15.1, in SMD water unless another continuum is named, on B3LYP-D4's structures, which a learned potential proposed, and with B3LYP-D4's vibrations. Any CCSD(T) is Psi4 1.11's DLPNO, with MP2's correction to the basis limit and ωB97M-V's solvation. The separate reactants are the cluster alone, and the etchant with its waters, each at 1 mol/L but for water, which is pure. Every method's barrier is along the path whose top is the lowest found by ωB97M-V, though it may start from a minimum beside that path, and every method's highest free energy is on that same path, which needn't be the lowest by the other methods. These calculations missed their check against measurements. ωB97M-V's barriers are 13 kJ/mol (17%) off on average for molecules in water, and order 49 of 53 clearly different pairs rightly, but its differences are about as far off as the measured ones are large. Against films' etch rates it's 27 kJ/mol (30%) off for Si, Ge and their compounds, and 44 (54%) too low for metals' oxides. It orders only 24 of 35 clear pairs of films rightly, and wrongly makes nitride faster than silica in dilute HF, and Ge slower than Si in H₂O₂.", "The continuum alone hydrates a small ion too weakly, so with few waters the separate reactants lie too high, by tens of kJ/mol where there are none, and the levels above them are too low. The barrier can still be much higher, with so little water to carry a proton or hydrate the group that leaves.", "In our oxidations by peroxides, ωB97M-V is on average 14 kJ/mol (about 12% of the barrier) above CCSD(T) at 100 highest saddles whose O–O is over 1.7 Å, by up to 49, but on average level with it at 292 shorter ones. So a barrier with a long O–O is probably too high, and its choice between two mechanisms with unlike O–O lengths is unreliable.", "The products' complex is the lowest oxidised form that was found, which may lie further steps beyond the last saddle."], "members": [{"member": "SiH₃–SiH₃", "note": "Oxidation in several steps.", "ωB97M-V": 30.2, "PBE0-D3(BJ)": 31.8, "LC-ωPBE-D3(BJ)": 38.9, "CCSD(T)": 31.3}, {"member": "Si(OH)₃–SiH₃", "note": "Oxidation in several steps.", "ωB97M-V": 30.8, "PBE0-D3(BJ)": 37.9, "r²SCAN-D4": 34.7, "LC-ωPBE-D3(BJ)": 44.3, "CCSD(T)": 34.5, "ωB97M-V in C-PCM": 30.2}]}, {"quantity": "the path's highest free energy above the separate reactants at 25 °C, in kJ/mol", "methods_and_checks": ["Each cluster is a free molecule, whose name gives the bond that breaks after a dash, or as atoms 1 and 2 of its SMILES, and one step's rate isn't a film's etch rate. The functionals' values are def2-TZVPD single points by PySCF 2.15.1, in SMD water unless another continuum is named, on B3LYP-D4's structures, which a learned potential proposed, and with B3LYP-D4's vibrations. Any CCSD(T) is Psi4 1.11's DLPNO, with MP2's correction to the basis limit and ωB97M-V's solvation. The separate reactants are the cluster alone, and the etchant with its waters, each at 1 mol/L but for water, which is pure. Every method's barrier is along the path whose top is the lowest found by ωB97M-V, though it may start from a minimum beside that path, and every method's highest free energy is on that same path, which needn't be the lowest by the other methods. These calculations missed their check against measurements. ωB97M-V's barriers are 13 kJ/mol (17%) off on average for molecules in water, and order 49 of 53 clearly different pairs rightly, but its differences are about as far off as the measured ones are large. Against films' etch rates it's 27 kJ/mol (30%) off for Si, Ge and their compounds, and 44 (54%) too low for metals' oxides. It orders only 24 of 35 clear pairs of films rightly, and wrongly makes nitride faster than silica in dilute HF, and Ge slower than Si in H₂O₂.", "The continuum alone hydrates a small ion too weakly, so with few waters the separate reactants lie too high, by tens of kJ/mol where there are none, and the levels above them are too low. The barrier can still be much higher, with so little water to carry a proton or hydrate the group that leaves.", "In our oxidations by peroxides, ωB97M-V is on average 14 kJ/mol (about 12% of the barrier) above CCSD(T) at 100 highest saddles whose O–O is over 1.7 Å, by up to 49, but on average level with it at 292 shorter ones. So a barrier with a long O–O is probably too high, and its choice between two mechanisms with unlike O–O lengths is unreliable.", "The products' complex is the lowest oxidised form that was found, which may lie further steps beyond the last saddle."], "members": [{"member": "SiH₃–SiH₃", "ωB97M-V": 30.2, "PBE0-D3(BJ)": 31.5, "r²SCAN-D4": 28.4, "LC-ωPBE-D3(BJ)": 37.9, "CCSD(T)": 31.3, "ωB97M-V in C-PCM": 30.8}, {"member": "Si(OH)₃–SiH₃", "ωB97M-V": 0.7, "PBE0-D3(BJ)": 1.1, "r²SCAN-D4": -7.6, "LC-ωPBE-D3(BJ)": 16.2, "CCSD(T)": 3.2, "ωB97M-V in C-PCM": -21.4}], "agreement": {"margin": 4.0, "all methods": {"on_each_member's_sign": {"agree": 1, "disagree": 1}, "on_each_pair's_order": {"agree": 1, "disagree": 0}}, "PBE0-D3(BJ) against ωB97M-V": {"on_each_member's_sign": {"agree": 1, "disagree": 0, "too_close_to_tell": 1}, "on_each_pair's_order": {"agree": 1, "disagree": 0}, "mean_difference": 0.85, "mean_absolute_difference_as_percent_of_the_mean_size": 5.5, "mean_absolute_difference_in_changes_between_members_as_percent_of_their_mean_size": 3.1}, "r²SCAN-D4 against ωB97M-V": {"on_each_member's_sign": {"agree": 1, "disagree": 0, "too_close_to_tell": 1}, "on_each_pair's_order": {"agree": 1, "disagree": 0}, "mean_difference": -5.05, "mean_absolute_difference_as_percent_of_the_mean_size": 32.7, "mean_absolute_difference_in_changes_between_members_as_percent_of_their_mean_size": 22.0}, "LC-ωPBE-D3(BJ) against ωB97M-V": {"on_each_member's_sign": {"agree": 1, "disagree": 0, "too_close_to_tell": 1}, "on_each_pair's_order": {"agree": 1, "disagree": 0}, "mean_difference": 11.6, "mean_absolute_difference_as_percent_of_the_mean_size": 75.1, "mean_absolute_difference_in_changes_between_members_as_percent_of_their_mean_size": 26.4}, "CCSD(T) against ωB97M-V": {"on_each_member's_sign": {"agree": 1, "disagree": 0, "too_close_to_tell": 1}, "on_each_pair's_order": {"agree": 1, "disagree": 0}, "mean_difference": 1.8, "mean_absolute_difference_as_percent_of_the_mean_size": 11.7, "mean_absolute_difference_in_changes_between_members_as_percent_of_their_mean_size": 4.7}, "ωB97M-V in C-PCM against ωB97M-V": {"on_each_member's_sign": {"agree": 1, "disagree": 0, "too_close_to_tell": 1}, "on_each_pair's_order": {"agree": 1, "disagree": 0}, "mean_difference": -10.7, "mean_absolute_difference_as_percent_of_the_mean_size": 73.5, "mean_absolute_difference_in_changes_between_members_as_percent_of_their_mean_size": 76.9}}}]}